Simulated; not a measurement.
{"material": "C2/c Nb₂O₅(100) on Cmcm MgTi₂O₅(001)", "family": "junctions of semiconductors and insulators", "design": {"substrate": "MgTi2O5", "film": "Nb2O5", "fit": 1}, "method": "One abrupt interface between two stoichiometric slabs in vacuum, at 0 K, with the film strained to the substrate. Indices are on the axes of each space group's standard setting. Each crystal was relaxed beforehand in r²SCAN+rVV10 in VASP. The learned potential PET-MAD ranked its faces and endings, and with D3 chose the arrangement, and but for magnetic metals and some other magnets set the film's thinning and inner displacements and each slab's far face, which DFT holds as they are. r²SCAN+rVV10 in our DFT code (PAW, 480 eV, dipole correction) relaxed up to 6 Å on each side of the interface, and the same atoms of each slab alone, for up to three pairs of endings. The values are those of the pair with the highest work of separation less the cost of its two cuts, which is the potential's less what the bare slabs gain in DFT. Band edges are those of the unstrained bulk crystals in HSE06, plus any spin–orbit shift from r²SCAN in VASP, lined up by the atoms' potentials in each slab's middle, and followed to the interface along any field there.", "check_against_measurements": {"summary": "The valence offsets were compared with published measurements on 103 pairs, whatever face was measured, and the conduction offsets on 40, many of them derived from measured gaps. They were 0.91 and 0.93 eV off (root mean square). Half of the valence offsets were within 0.38 eV, but 19 missed by over 1 eV, and the worst by 3.9 eV. Sorted afterwards, those with a face that is said to be made neutral by a partly filled plane, or with a warning of a field, did no better than predicting no change, and those with a gap of over 6 eV were about 1.2 eV off. The work and the dipole are unchecked. About a fifth of the library was added after this comparison: most of its magnets, ordered alloys and semimetals, every crystal of over 24 atoms, and those with Pr, Nd or a noble gas.", "properties": {"valence offset": {"bar": "missed, with a mean error in a change of 0.92 eV, against a bar of 0.35 and 1.76 for predicting no change", "least_change_taken_as_resolved": "0.95 eV"}, "conduction offset": {"bar": "missed, with a mean error in a change of 0.70 eV, against a bar of 0.35 and 1.42 for predicting no change", "least_change_taken_as_resolved": "0.95 eV"}}}, "known_limit": "Our DFT code often warns that a k-mesh, which is shifted off Γ, lacks the crystal's symmetry. For 107 bulk crystals with that warning, the HSE06 gaps were within 0.1 eV of VASP's. Its effect on the slabs is untested.", "warnings": ["Nothing tests how far the two crystals would react in time, or whether this interface could be grown. Other faces, endings or oxygen contents can give very different values."], "caution": "Some of these results are doubtful; see the notes after them.", "substrate": {"formula": "MgTi2O5", "space_group": "Cmcm", "lattice_lengths_A": [3.732, 9.705, 9.969], "face": "(001)", "cells_in_the_ending": 1, "outer_planes_before_relaxing": "MgO, O at 1.4 Å, TiO at 1.8 Å", "on_the_relaxed_bare_face": "each element's outermost atom lies at a depth of 0.0 Å for O, 0.1 Å for Mg and 1.7 Å for Ti", "hse06_gap_eV": 4.45, "r2scan_rvv10_gap_without_spin_orbit_coupling_eV": 3.23, "spin_orbit_coupling_included": false, "bare_ionisation_energy_eV": 6.24, "bare_electron_affinity_eV": 1.79}, "film": {"formula": "Nb2O5", "space_group": "C2/c", "lattice_lengths_A": [12.77, 4.868, 5.545], "face": "(100)", "cells_in_the_ending": 1, "outer_planes_before_relaxing": "O₂, Nb₂ at 0.8 Å, O₂ at 1.2 Å, O₂ at 2.5 Å", "on_the_relaxed_bare_face": "each element's outermost atom lies at a depth of 0.0 Å for O and 0.8 Å for Nb", "note": "The lattice lengths are the unstrained crystal's, and the bare levels the strained film's.", "hse06_gap_eV": 4.11, "r2scan_rvv10_gap_without_spin_orbit_coupling_eV": 3.09, "spin_orbit_coupling_included": true, "bare_ionisation_energy_eV": 8.78, "bare_electron_affinity_eV": 4.67}, "fit": "2 cells of Nb₂O₅(100) on 3 of MgTi₂O₅(001), with [01-1] along [310], in 54.3 Å² and 180 atoms; the film is strained by +0.9% and −0.3% in the plane and −0.2% along its normal", "values": {"valence_offset_eV": -0.24, "conduction_offset_eV": -0.58, "work_of_separation_J_per_m2": 1.26, "shortest_distance_across_A": 2.01, "interface_dipole_eV": 2.3, "alignment": "staggered (type II), with the lower conduction edge in Nb₂O₅ and the higher valence edge in MgTi₂O₅"}, "standard_errors": {}, "definitions": {"valence_offset_eV": "The film's valence edge less the substrate's.", "conduction_offset_eV": "The film's conduction edge less the substrate's.", "work_of_separation_J_per_m2": "The energy to part the interface into two relaxed slabs, with the film still strained.", "shortest_distance_across_A": "The shortest distance between an atom of the substrate and one of the film.", "interface_dipole_eV": "How far joining raises the film's levels against the substrate's, from where a common vacuum level puts them."}, "search": ["the learned potential PET-MAD, with D3's dispersion, relaxed 32 placings of 2 pairs of endings, and has a work of separation of 1.29 J/m² for this one", "MgTi₂O₅ ends, before relaxing and in one cell of its face, in MgO, O at 1.4 Å, TiO at 1.8 Å", "Nb₂O₅ ends, before relaxing and in one cell of its face, in O₂, Nb₂ at 0.8 Å, O₂ at 1.2 Å, O₂ at 2.5 Å"], "other_endings": ["in the same DFT with MgTi₂O₅ ending in O, TiO at 0.5 Å, TiO at 1.8 Å, O at 2.3 Å, which ranks 0.19 J/m² behind: valence offset +0.00 eV, conduction offset −0.34 eV, dipole +0.70 eV and work of separation 1.07 J/m², with a bare ionisation energy of 8.08 eV for MgTi₂O₅ and O–Ti nearest across (its joined cell's furthest atom, of O, moved 0.62 Å; less sure, for states deep in a bare slab's gap)"], "bonding": "shortest distance across 2.01 Å (O–Mg, the film's atom first); contacts within 1.17 times their covalent radii and 0.7 Å of both atoms' shortest: O–Mg 7.4 per nm² at 2.01–2.16 Å, Nb–O 5.5 per nm² at 2.13–2.48 Å", "structure": {"cell_A": [[5.597, 4.853, 0.0], [-5.597, 4.853, 0.0], [0.0, 0.0, 51.2]], "symbols": "O Ti O O Ti O Mg O O Ti O O Ti O Mg O O Ti O O Ti O Mg O O Ti O O Ti O Mg O O Ti O O Ti O Mg O O Ti O O Ti O Mg O O Ti O O Ti O Mg O O Ti O O Ti O Mg O O Ti O O Ti O Mg O O Ti O O Ti O Mg O O Ti O O Ti O Mg O O Ti O O Ti O Mg O O O Nb Nb O O O O O O Nb Nb O O O O Nb Nb O O O O O O Nb Nb O O O O Nb Nb O O O O O O Nb Nb O O O O Nb Nb O O O O O O Nb Nb O O O O Nb Nb O O O O O O Nb Nb O O O O Nb Nb O O O O O O Nb Nb O O", "substrate_atoms": 96, "positions_from_the_learned_potential_A": [[-0.0, 9.28, 6.87], [1.86, 6.07, 7.52], [0.0, 6.62, 7.35], [1.87, 7.88, 8.61], [-0.0, 8.33, 8.53], [1.86, 5.28, 9.16], [1.87, 6.78, 10.52], [0.0, 7.6, 10.46], [1.87, 5.31, 11.84], [-0.0, 8.41, 12.31], [1.87, 7.9, 12.35], [-0.0, 6.66, 13.59], [1.87, 6.15, 13.64], [0.0, 9.25, 14.1], [0.0, 7.8, 15.46], [1.87, 6.97, 15.46], [0.0, 9.25, 16.82], [1.87, 6.15, 17.29], [-0.0, 6.66, 17.33], [1.87, 7.9, 18.58], [-0.0, 8.41, 18.62], [1.87, 5.31, 19.09], [1.88, 6.74, 20.48], [0.0, 7.56, 20.45], [1.91, 5.33, 21.85], [0.01, 8.34, 22.29], [1.87, 7.88, 22.38], [0.01, 6.67, 23.72], [1.89, 6.21, 23.8], [-0.03, 9.19, 24.06], [-0.23, 7.93, 25.53], [2.15, 7.0, 25.5], [1.86, 4.43, 6.87], [-1.87, 6.07, 7.52], [1.87, 1.77, 7.35], [-1.87, 7.88, 8.61], [1.86, 3.48, 8.53], [-1.87, 5.28, 9.16], [-1.87, 6.78, 10.52], [1.87, 2.74, 10.46], [-1.87, 5.31, 11.84], [1.87, 3.56, 12.31], [-1.87, 7.9, 12.35], [1.87, 1.81, 13.59], [-1.87, 6.15, 13.64], [1.87, 4.4, 14.1], [1.87, 2.95, 15.46], [-1.87, 6.97, 15.46], [1.87, 4.4, 16.82], [-1.87, 6.15, 17.29], [1.87, 1.81, 17.33], [-1.87, 7.9, 18.58], [1.87, 3.56, 18.62], [-1.87, 5.31, 19.09], [-1.88, 6.75, 20.47], [1.87, 2.75, 20.43], [-1.91, 5.32, 21.82], [1.86, 3.62, 22.27], [-1.87, 7.88, 22.36], [1.8, 1.79, 23.49], [-1.9, 6.2, 23.71], [1.79, 4.42, 24.1], [1.64, 2.86, 25.25], [-2.08, 7.05, 25.39], [-1.87, 4.43, 6.87], [-0.0, 1.22, 7.52], [-1.87, 1.77, 7.35], [-0.0, 3.03, 8.61], [-1.87, 3.48, 8.53], [-0.0, 0.43, 9.16], [-0.0, 1.93, 10.52], [-1.87, 2.74, 10.46], [-0.0, 0.46, 11.84], [-1.87, 3.56, 12.31], [-0.0, 3.04, 12.35], [-1.87, 1.81, 13.59], [0.0, 1.29, 13.64], [-1.87, 4.4, 14.1], [-1.87, 2.95, 15.46], [0.0, 2.12, 15.46], [-1.87, 4.4, 16.82], [0.0, 1.29, 17.29], [-1.87, 1.81, 17.33], [-0.0, 3.04, 18.58], [-1.87, 3.56, 18.62], [-0.0, 0.46, 19.09], [0.0, 1.91, 20.47], [-1.87, 2.74, 20.43], [0.0, 0.38, 21.78], [-1.86, 3.61, 22.26], [0.0, 3.08, 22.27], [-1.81, 1.81, 23.5], [-0.01, 1.2, 23.53], [-1.78, 4.42, 24.06], [-1.6, 2.91, 25.27], [0.0, 1.76, 25.5], [0.9, 8.86, 44.33], [-1.9, 4.27, 44.33], [-0.71, 7.9, 43.53], [-3.51, 5.21, 43.53], [-2.09, 6.64, 43.53], [0.71, 6.48, 43.53], [-3.41, 4.64, 41.74], [-0.61, 8.48, 41.74], [-1.51, 6.29, 40.41], [1.29, 6.83, 40.41], [-2.96, 5.32, 40.0], [-0.16, 7.8, 40.0], [0.73, 4.48, 39.2], [3.53, 3.79, 39.19], [-3.14, 6.21, 38.11], [-0.35, 6.9, 38.12], [0.54, 5.39, 37.3], [-2.25, 7.74, 37.29], [-0.91, 4.4, 36.91], [1.87, 3.84, 36.91], [-1.76, 7.05, 35.58], [1.02, 6.06, 35.58], [0.16, 8.72, 34.24], [-2.61, 4.42, 34.25], [-1.29, 7.73, 33.85], [-4.09, 5.37, 33.86], [-3.2, 6.91, 33.05], [-0.39, 6.21, 33.04], [4.15, 3.78, 31.93], [-4.28, 4.47, 31.94], [2.24, 2.96, 31.19], [-0.6, 5.31, 31.2], [0.74, 6.79, 30.74], [-2.05, 6.25, 30.73], [-0.2, 4.36, 29.52], [2.79, 3.62, 29.44], [1.69, 1.58, 27.7], [-1.07, 6.63, 27.86], [-0.09, 4.88, 27.77], [3.11, 2.96, 27.72], [-1.58, 4.17, 26.85], [1.01, 8.82, 26.89], [0.9, 4.01, 44.33], [3.7, 4.27, 44.33], [-0.71, 3.05, 43.53], [2.09, 5.21, 43.53], [3.5, 6.64, 43.53], [0.71, 1.63, 43.53], [2.19, 4.64, 41.74], [-0.61, 3.62, 41.74], [-1.51, 1.44, 40.41], [1.29, 1.98, 40.41], [2.64, 5.32, 40.0], [-0.16, 2.95, 40.0], [-4.87, 4.48, 39.2], [-2.07, 3.79, 39.19], [2.45, 6.21, 38.11], [-0.35, 2.05, 38.12], [0.54, 0.53, 37.3], [-2.25, 2.89, 37.29], [4.69, 4.4, 36.91], [-3.73, 3.84, 36.91], [-1.76, 2.2, 35.58], [1.02, 1.2, 35.58], [0.16, 3.86, 34.24], [2.98, 4.42, 34.25], [-1.29, 2.87, 33.85], [1.51, 5.37, 33.86], [2.4, 6.91, 33.05], [-0.39, 1.36, 33.04], [-1.5, 3.79, 31.97], [1.34, 4.47, 31.96], [2.2, 7.78, 31.14], [5.04, 5.32, 31.07], [0.8, 1.99, 30.77], [3.57, 6.32, 30.75], [5.46, 4.89, 29.29], [-3.09, 3.61, 29.38], [1.4, 6.25, 28.06], [-1.46, 1.89, 27.78], [-0.01, 0.76, 27.46], [-3.21, 2.84, 27.65], [4.12, 4.29, 26.83], [1.31, 3.93, 26.92]], "relaxed_positions_A": [[-0.0, 9.28, 6.87], [1.86, 6.07, 7.52], [0.0, 6.62, 7.35], [1.87, 7.88, 8.61], [-0.0, 8.33, 8.53], [1.86, 5.28, 9.16], [1.87, 6.78, 10.52], [0.0, 7.6, 10.46], [1.87, 5.31, 11.84], [0.0, 8.41, 12.31], [1.87, 7.9, 12.35], [0.0, 6.66, 13.59], [1.87, 6.15, 13.64], [0.0, 9.25, 14.1], [0.0, 7.8, 15.46], [1.87, 6.97, 15.46], [0.0, 9.25, 16.82], [1.87, 6.15, 17.29], [0.0, 6.66, 17.33], [1.87, 7.9, 18.58], [0.0, 8.41, 18.62], [1.87, 5.31, 19.09], [1.88, 6.74, 20.47], [0.0, 7.57, 20.46], [1.92, 5.34, 21.87], [0.01, 8.34, 22.29], [1.87, 7.89, 22.39], [0.01, 6.67, 23.74], [1.9, 6.2, 23.78], [-0.02, 9.2, 24.06], [-0.24, 7.93, 25.52], [2.17, 7.0, 25.53], [1.86, 4.43, 6.87], [-1.87, 6.07, 7.52], [1.87, 1.77, 7.35], [-1.87, 7.88, 8.61], [1.86, 3.48, 8.53], [-1.87, 5.28, 9.16], [-1.87, 6.78, 10.52], [1.87, 2.74, 10.46], [-1.87, 5.31, 11.84], [1.87, 3.56, 12.31], [-1.87, 7.9, 12.35], [1.87, 1.81, 13.59], [-1.87, 6.15, 13.64], [1.87, 4.4, 14.1], [1.87, 2.95, 15.46], [-1.87, 6.97, 15.46], [1.87, 4.4, 16.82], [-1.87, 6.15, 17.29], [1.87, 1.81, 17.33], [-1.87, 7.9, 18.58], [1.87, 3.56, 18.62], [-1.87, 5.31, 19.09], [-1.88, 6.76, 20.46], [1.87, 2.76, 20.45], [-1.92, 5.33, 21.82], [1.86, 3.61, 22.26], [-1.87, 7.88, 22.37], [1.79, 1.8, 23.5], [-1.9, 6.2, 23.71], [1.78, 4.43, 24.11], [1.64, 2.87, 25.24], [-2.09, 7.05, 25.4], [-1.87, 4.43, 6.87], [-0.0, 1.22, 7.52], [-1.87, 1.77, 7.35], [-0.0, 3.03, 8.61], [-1.87, 3.48, 8.53], [-0.0, 0.43, 9.16], [-0.0, 1.93, 10.52], [-1.87, 2.74, 10.46], [0.0, 0.46, 11.84], [-1.87, 3.56, 12.31], [0.0, 3.04, 12.35], [-1.87, 1.81, 13.59], [0.0, 1.29, 13.64], [-1.87, 4.4, 14.1], [-1.87, 2.95, 15.46], [0.0, 2.12, 15.46], [-1.87, 4.4, 16.82], [0.0, 1.29, 17.29], [-1.87, 1.81, 17.33], [0.0, 3.04, 18.58], [-1.87, 3.56, 18.62], [0.0, 0.46, 19.09], [0.0, 1.91, 20.45], [-1.87, 2.75, 20.45], [0.0, 0.39, 21.78], [-1.86, 3.61, 22.25], [0.0, 3.09, 22.27], [-1.8, 1.81, 23.51], [-0.01, 1.2, 23.51], [-1.78, 4.43, 24.07], [-1.6, 2.92, 25.26], [0.0, 1.76, 25.53], [0.88, 8.86, 44.32], [-1.91, 4.27, 44.31], [-0.72, 7.9, 43.52], [-3.52, 5.21, 43.52], [-2.11, 6.64, 43.52], [0.69, 6.48, 43.51], [-3.42, 4.64, 41.72], [-0.62, 8.48, 41.73], [-1.52, 6.29, 40.39], [1.28, 6.83, 40.39], [-2.97, 5.32, 39.98], [-0.18, 7.8, 39.99], [0.71, 4.48, 39.19], [3.51, 3.79, 39.18], [-3.16, 6.21, 38.09], [-0.36, 6.9, 38.1], [0.53, 5.38, 37.29], [-2.27, 7.74, 37.28], [-0.92, 4.4, 36.9], [1.86, 3.84, 36.9], [-1.77, 7.05, 35.56], [1.01, 6.06, 35.57], [0.15, 8.71, 34.23], [-2.63, 4.42, 34.23], [-1.3, 7.73, 33.84], [-4.1, 5.37, 33.85], [-3.21, 6.9, 33.03], [-0.41, 6.21, 33.03], [4.13, 3.78, 31.92], [-4.3, 4.46, 31.93], [2.24, 2.96, 31.17], [-0.6, 5.31, 31.18], [0.74, 6.78, 30.74], [-2.05, 6.25, 30.72], [-0.2, 4.34, 29.52], [2.79, 3.63, 29.44], [1.69, 1.59, 27.72], [-1.06, 6.62, 27.86], [-0.1, 4.86, 27.76], [3.12, 2.96, 27.72], [-1.57, 4.16, 26.85], [1.0, 8.82, 26.89], [0.88, 4.0, 44.32], [3.69, 4.27, 44.31], [-0.72, 3.05, 43.52], [2.08, 5.21, 43.52], [3.49, 6.64, 43.52], [0.69, 1.62, 43.51], [2.18, 4.64, 41.72], [-0.62, 3.62, 41.73], [-1.52, 1.43, 40.39], [1.28, 1.98, 40.39], [2.62, 5.32, 39.98], [-0.18, 2.95, 39.99], [-4.89, 4.48, 39.19], [-2.08, 3.79, 39.18], [2.44, 6.21, 38.09], [-0.36, 2.05, 38.1], [0.53, 0.53, 37.29], [-2.27, 2.89, 37.28], [4.68, 4.4, 36.9], [-3.74, 3.84, 36.9], [-1.77, 2.2, 35.56], [1.01, 1.2, 35.57], [0.15, 3.86, 34.23], [2.97, 4.42, 34.23], [-1.3, 2.87, 33.84], [1.49, 5.37, 33.85], [2.39, 6.9, 33.03], [-0.41, 1.36, 33.03], [-1.52, 3.8, 31.96], [1.32, 4.47, 31.95], [2.21, 7.78, 31.11], [5.04, 5.31, 31.05], [0.79, 1.99, 30.76], [3.57, 6.33, 30.74], [5.45, 4.88, 29.29], [-3.1, 3.61, 29.36], [1.39, 6.23, 28.08], [-1.46, 1.88, 27.8], [0.01, 0.77, 27.41], [-3.22, 2.8, 27.61], [4.12, 4.28, 26.82], [1.31, 3.93, 26.92]], "largest_force_eV_per_A": 0.063}, "notes_on_the_results": {"warnings": ["Alone, the slab of Nb₂O₅ has states deep in its gap, as a face that isn't fully reconstructed does. Its bare levels, the dipole and the work may therefore be far from a real surface's, and so may the line-up where the crystals hardly bond."]}, "run_times": ["structure search with the learned potential PET-MAD and D3 (180 atoms): 420 s on 16 vCPUs (AMD EPYC).", "r²SCAN+rVV10 potentials and edges of a bulk crystal in our DFT code, 2 runs (14 to 16 atoms): 8 to 15 s each on 16 vCPUs (Intel Xeon).", "HSE06 band edges of a bulk crystal in our DFT code, 2 runs (14 to 16 atoms): 19 to 21 s each on 16 vCPUs (Intel Xeon).", "r²SCAN+rVV10 relaxation of a slab in our DFT code, 5 runs (84 to 180 atoms): 37 to 440 s each on 16 vCPUs (AMD EPYC, Intel Xeon).", "r²SCAN+rVV10 single point of a slab in our DFT code, 5 runs (84 to 180 atoms): 55 to 227 s each on 16 vCPUs (AMD EPYC, Intel Xeon)."]}